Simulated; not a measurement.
{"material": "P4/mmm CuAu(110) on Pna2₁ MgGeN₂(100)", "family": "metals on semiconductors and insulators", "design": {"substrate": "MgGeN2", "film": "CuAu", "fit": 1}, "method": "One abrupt interface between two stoichiometric slabs in vacuum, at 0 K, with the film strained to the substrate. Each crystal was relaxed beforehand in r²SCAN+rVV10 in VASP. The learned potential PET-MAD ranked its faces and endings, and with D3 chose the arrangement, and but for a ferromagnet set the film's thinning and inner displacements and each slab's far face, which DFT holds as they are. r²SCAN+rVV10 in our DFT code (PAW, 480 eV, dipole correction) relaxed up to 6 Å on each side of the interface, and the same atoms of each slab alone, for up to three pairs of endings. The values are those of the pair with the highest work of separation less what its two cuts cost in the potential. Band edges are those of the unstrained bulk crystals in HSE06, plus any spin–orbit shift from r²SCAN in VASP, lined up by the atoms' potentials in each slab's middle, and followed to the interface along any field there.", "check_against_measurements": {"summary": "The barriers were compared with published measurements on 249 pairs, whatever face was measured and with a pair's two barriers related by its measured gap, and were 0.45 eV off for electrons and 0.53 for holes (root mean square), with the largest misses on wide gaps. Their differences between two substrates under one metal beat predicting none, though for electrons only narrowly without the gaps of over 5 eV, but those between two metals on one substrate didn't: they were 0.44 eV off against 0.38, though 70% of those measured at 0.2 eV or more had the right sign. The works were compared with those of 62 pairs, mostly from liquid drops on ceramics or glass and then raised by 28% (the median by which the solid metals' calculated surface energies exceed their liquids' measured surface tensions), and were 0.76 J/m² too high on average, most of all on nitrides, SiC and diamond, and their differences were worse than predicting none (1.04 against 0.54 J/m²). The dipole is unchecked. Where two metals' barriers were calculated to differ by 0.65 eV or more, the measured difference was typically a third of that, so a ranking of metals is the calculation's, and may not hold in real contacts. The 25 electron barriers that were calculated at 0.6 eV or less, with 1.5 eV or more for holes, were 0.5 eV too low on average. About a fifth of the library was added after this comparison: most of its magnets, ordered alloys and semimetals, every crystal of over 24 atoms, and those with Pr, Nd or a noble gas. Eleven electron barriers with those metals, seven of them Cr's, were then 0.77 eV off, or 0.43 without Cr on BN, which was 2.2 eV too low. Three more were stopped unfinished.", "properties": {"electron barrier": {"bar": "missed, with an error in a change of substrate of 0.63 eV, against a bar of 0.40 and 1.31 for predicting no change", "least_change_taken_as_resolved": "0.65 eV"}, "hole barrier": {"bar": "missed, with an error in a change of substrate of 0.80 eV, against a bar of 0.40 and 1.71 for predicting no change", "least_change_taken_as_resolved": "0.8 eV"}}, "failed": {"a barrier's change between two metals on one substrate": "an error of 0.44 eV, against a bar of 0.40 and 0.38 for predicting no change", "work of separation": "an error in a change of 1.04 J/m², against a bar of 0.45 and 0.54 for predicting no change"}}, "warnings": ["Nothing tests whether the two crystals would react, or whether this interface could be grown. Other faces, endings or oxygen contents can give very different values."], "caution": "Some of these results are doubtful; see the notes after them.", "substrate": {"formula": "MgGeN2", "space_group": "Pna2_1", "face": "(100)", "cells_in_the_ending": 1, "outer_planes_before_relaxing": "MgGeN₂, MgGeN₂ at 1.0 Å, MgGeN₂ at 2.9 Å", "hse06_gap_eV": 4.17, "spin_orbit_coupling_included": true, "bare_ionisation_energy_eV": 6.41, "bare_electron_affinity_eV": 2.24}, "film": {"formula": "CuAu", "space_group": "P4/mmm", "face": "(110)", "cells_in_the_ending": 1, "outer_planes_before_relaxing": "CuAu, CuAu at 2.0 Å", "bare_work_function_eV": 5.04}, "fit": "5 cells of CuAu(110) on 2 of MgGeN₂(100), with [1-11] along [001], in 68.1 Å² and 172 atoms; the film is strained by +0.6% and −3.7% in the plane and +2.1% along its normal", "values": {"electron_barrier_eV": 2.14, "hole_barrier_eV": 2.02, "work_of_separation_J_per_m2": 1.92, "shortest_distance_across_A": 1.99, "interface_dipole_eV": 0.66}, "standard_errors": {}, "definitions": {"electron_barrier_eV": "The substrate's conduction edge less the Fermi level.", "hole_barrier_eV": "The Fermi level less the substrate's valence edge.", "work_of_separation_J_per_m2": "The energy to part the interface into two relaxed slabs, with the film still strained.", "shortest_distance_across_A": "The shortest distance between an atom of the substrate and one of the film.", "interface_dipole_eV": "How far joining raises the film's levels against the substrate's, from where a common vacuum level puts them."}, "search": ["the learned potential PET-MAD, with D3's dispersion, relaxed 32 placings, and has a work of separation of 1.95 J/m² for this one", "MgGeN₂ ends, before relaxing and in one cell of its face, in MgGeN₂, MgGeN₂ at 1.0 Å, MgGeN₂ at 2.9 Å", "CuAu ends, before relaxing and in one cell of its face, in CuAu, CuAu at 2.0 Å"], "other_endings": [], "bonding": "shortest distance across 1.99 Å (Cu–N, the film's atom first); contacts within 1.17 times their covalent radii and 0.7 Å of both atoms' shortest: Cu–N 4.4 per nm² at 1.99–2.05 Å, Au–N 1.5 per nm² at 2.14 Å, Au–Ge 4.4 per nm² at 2.49–2.91 Å, Cu–Mg 2.9 per nm² at 2.68–3.08 Å, Au–Mg 4.4 per nm² at 2.84–3.12 Å", "structure": {"cell_A": [[5.162, 0.0, 0.0], [0.0, 13.186, 0.0], [0.0, 0.0, 43.2]], "symbols": "N Mg Ge N N Ge Mg N N Mg Ge N N Ge Mg N N Mg Ge N N Ge Mg N N Mg Ge N N Ge Mg N N Mg Ge N N Ge Mg N N Mg Ge N N Ge Mg N N Mg Ge N N Ge Mg N N Mg Ge N N Ge Mg N N Mg Ge N N Ge Mg N N Mg Ge N N Ge Mg N N Mg Ge N N Ge Mg N N Mg Ge N N Ge Mg N N Mg Ge N N Ge Mg N N Mg Ge N N Ge Mg N Cu Au Cu Au Cu Au Cu Au Cu Au Cu Au Cu Au Cu Au Cu Au Cu Au Cu Au Cu Au Cu Au Cu Au Cu Au Cu Au Cu Au Cu Au Cu Au Cu Au Cu Au Cu Au Cu Au Cu Au Cu Au Cu Au Cu Au Cu Au Cu Au Cu Au", "substrate_atoms": 112, "positions_from_the_learned_potential_A": [[0.49, 5.69, 6.51], [2.48, 5.78, 6.61], [2.42, 2.52, 7.04], [0.69, 2.59, 6.81], [3.29, 4.04, 7.37], [0.02, 4.23, 7.4], [5.16, 0.78, 7.45], [3.08, 0.94, 7.6], [0.47, 4.23, 9.27], [2.58, 4.14, 9.4], [2.53, 0.81, 9.44], [0.69, 0.7, 9.48], [3.28, 5.89, 10.15], [5.14, 5.75, 10.21], [5.16, 2.48, 10.26], [3.06, 2.35, 10.35], [0.49, 5.65, 12.0], [2.58, 5.78, 12.09], [2.54, 2.47, 12.15], [0.68, 2.59, 12.22], [3.26, 4.0, 12.88], [5.12, 4.13, 12.96], [5.16, 0.81, 13.02], [3.07, 0.95, 13.1], [0.49, 4.24, 14.75], [2.58, 4.11, 14.83], [2.54, 0.83, 14.89], [0.68, 0.71, 14.97], [3.26, 5.89, 15.63], [5.12, 5.76, 15.7], [5.16, 2.48, 15.77], [3.07, 2.35, 15.85], [0.49, 5.65, 17.49], [2.58, 5.78, 17.58], [2.54, 2.47, 17.64], [0.68, 2.59, 17.72], [3.26, 4.0, 18.37], [5.12, 4.13, 18.45], [5.16, 0.81, 18.51], [3.07, 0.95, 18.59], [0.49, 4.25, 20.23], [2.58, 4.13, 20.33], [2.55, 0.84, 20.38], [0.7, 0.7, 20.44], [3.27, 5.9, 21.17], [5.13, 5.76, 21.2], [0.01, 2.48, 21.22], [3.08, 2.37, 21.32], [0.52, 5.63, 22.99], [2.61, 5.77, 23.19], [2.59, 2.43, 23.13], [0.73, 2.55, 23.16], [3.32, 3.95, 23.92], [0.01, 4.07, 23.9], [0.02, 0.76, 23.93], [3.14, 0.9, 23.96], [0.49, 12.28, 6.51], [2.48, 12.37, 6.61], [2.42, 9.12, 7.04], [0.69, 9.18, 6.81], [3.29, 10.63, 7.37], [0.02, 10.82, 7.4], [5.16, 7.37, 7.45], [3.08, 7.53, 7.6], [0.47, 10.82, 9.27], [2.58, 10.74, 9.4], [2.53, 7.4, 9.44], [0.69, 7.29, 9.48], [3.28, 12.49, 10.15], [5.14, 12.34, 10.21], [5.16, 9.07, 10.26], [3.06, 8.94, 10.35], [0.49, 12.24, 12.0], [2.58, 12.37, 12.09], [2.54, 9.06, 12.15], [0.68, 9.18, 12.22], [3.26, 10.6, 12.88], [5.12, 10.72, 12.96], [5.16, 7.41, 13.02], [3.07, 7.54, 13.1], [0.49, 10.84, 14.75], [2.58, 10.7, 14.83], [2.54, 7.42, 14.89], [0.68, 7.3, 14.97], [3.26, 12.48, 15.63], [5.12, 12.36, 15.7], [5.16, 9.08, 15.77], [3.07, 8.94, 15.85], [0.49, 12.24, 17.49], [2.58, 12.37, 17.58], [2.54, 9.06, 17.64], [0.68, 9.18, 17.72], [3.26, 10.6, 18.37], [5.12, 10.72, 18.45], [5.16, 7.41, 18.51], [3.07, 7.54, 18.59], [0.48, 10.83, 20.22], [2.57, 10.71, 20.32], [2.55, 7.42, 20.4], [0.69, 7.29, 20.46], [3.27, 12.48, 21.09], [5.12, 12.36, 21.15], [5.15, 9.08, 21.24], [3.05, 8.96, 21.34], [0.51, 12.22, 22.92], [2.58, 12.37, 23.06], [2.54, 9.04, 23.15], [0.67, 9.18, 23.19], [3.25, 10.61, 23.87], [5.11, 10.74, 23.9], [5.14, 7.39, 23.98], [3.06, 7.57, 24.13], [3.15, 7.65, 36.6], [2.64, 5.01, 36.69], [1.6, 6.33, 34.61], [4.18, 6.33, 34.55], [3.15, 7.65, 32.48], [2.63, 5.01, 32.49], [1.57, 6.26, 30.43], [4.13, 6.38, 30.45], [3.13, 7.64, 28.31], [2.64, 4.92, 28.3], [1.75, 6.5, 26.32], [4.35, 6.18, 26.41], [0.06, 5.01, 36.6], [4.7, 2.37, 36.69], [3.67, 3.69, 34.61], [1.09, 3.69, 34.55], [0.05, 5.01, 32.48], [4.7, 2.37, 32.49], [3.68, 3.73, 30.48], [1.12, 3.61, 30.42], [0.08, 5.01, 28.54], [4.47, 2.5, 28.34], [3.34, 3.65, 25.97], [0.81, 3.88, 26.26], [4.18, 12.92, 36.6], [3.67, 10.29, 36.69], [2.63, 11.6, 34.61], [0.05, 11.6, 34.55], [4.18, 12.92, 32.48], [3.67, 10.28, 32.49], [2.67, 11.55, 30.37], [0.07, 11.63, 30.37], [4.26, 12.97, 28.29], [3.71, 10.22, 28.11], [2.73, 10.94, 25.8], [0.24, 11.82, 26.17], [2.12, 2.37, 36.6], [1.6, 12.92, 36.69], [0.57, 1.06, 34.61], [3.15, 1.05, 34.55], [2.12, 2.37, 32.48], [1.6, 12.92, 32.49], [0.53, 1.04, 30.34], [3.12, 1.05, 30.4], [1.95, 2.34, 28.19], [1.72, 12.87, 28.31], [0.46, 1.2, 26.52], [3.01, 0.81, 26.09], [1.09, 10.29, 36.6], [0.57, 7.65, 36.69], [4.7, 8.97, 34.61], [2.12, 8.97, 34.55], [1.09, 10.28, 32.48], [0.57, 7.65, 32.49], [4.71, 9.04, 30.39], [2.15, 8.95, 30.42], [1.17, 10.31, 28.38], [0.57, 7.63, 28.46], [3.25, 8.47, 25.93], [0.71, 9.07, 26.18]], "relaxed_positions_A": [[0.49, 5.69, 6.51], [2.48, 5.78, 6.61], [2.42, 2.52, 7.04], [0.69, 2.59, 6.81], [3.29, 4.04, 7.37], [0.02, 4.23, 7.4], [5.16, 0.78, 7.45], [3.08, 0.94, 7.6], [0.47, 4.23, 9.27], [2.58, 4.14, 9.4], [2.53, 0.81, 9.44], [0.69, 0.7, 9.48], [3.28, 5.89, 10.15], [5.14, 5.75, 10.21], [5.16, 2.48, 10.26], [3.06, 2.35, 10.35], [0.49, 5.65, 12.0], [2.58, 5.78, 12.09], [2.54, 2.47, 12.15], [0.68, 2.59, 12.22], [3.26, 4.0, 12.88], [5.12, 4.13, 12.96], [5.16, 0.81, 13.02], [3.07, 0.95, 13.1], [0.49, 4.24, 14.75], [2.58, 4.11, 14.83], [2.54, 0.83, 14.89], [0.68, 0.71, 14.97], [3.26, 5.89, 15.63], [5.12, 5.76, 15.7], [5.16, 2.48, 15.77], [3.07, 2.35, 15.85], [0.49, 5.65, 17.49], [2.58, 5.78, 17.58], [2.54, 2.47, 17.64], [0.68, 2.59, 17.72], [3.26, 4.0, 18.37], [5.12, 4.13, 18.45], [5.16, 0.81, 18.51], [3.07, 0.95, 18.59], [0.49, 4.25, 20.24], [2.58, 4.13, 20.34], [2.55, 0.84, 20.39], [0.69, 0.71, 20.45], [3.27, 5.9, 21.18], [5.13, 5.76, 21.2], [0.01, 2.48, 21.23], [3.08, 2.37, 21.33], [0.52, 5.63, 23.0], [2.61, 5.78, 23.19], [2.59, 2.43, 23.14], [0.73, 2.55, 23.17], [3.32, 3.96, 23.92], [0.02, 4.08, 23.92], [0.02, 0.76, 23.94], [3.13, 0.9, 23.96], [0.49, 12.28, 6.51], [2.48, 12.37, 6.61], [2.42, 9.12, 7.04], [0.69, 9.18, 6.81], [3.29, 10.63, 7.37], [0.02, 10.82, 7.4], [5.16, 7.37, 7.45], [3.08, 7.53, 7.6], [0.47, 10.82, 9.27], [2.58, 10.74, 9.4], [2.53, 7.4, 9.44], [0.69, 7.29, 9.48], [3.28, 12.49, 10.15], [5.14, 12.34, 10.21], [5.16, 9.07, 10.26], [3.06, 8.94, 10.35], [0.49, 12.24, 12.0], [2.58, 12.37, 12.09], [2.54, 9.06, 12.15], [0.68, 9.18, 12.22], [3.26, 10.6, 12.88], [5.12, 10.72, 12.96], [5.16, 7.41, 13.02], [3.07, 7.54, 13.1], [0.49, 10.84, 14.75], [2.58, 10.7, 14.83], [2.54, 7.42, 14.89], [0.68, 7.3, 14.97], [3.26, 12.48, 15.63], [5.12, 12.36, 15.7], [5.16, 9.08, 15.77], [3.07, 8.94, 15.85], [0.49, 12.24, 17.49], [2.58, 12.37, 17.58], [2.54, 9.06, 17.64], [0.68, 9.18, 17.72], [3.26, 10.6, 18.37], [5.12, 10.72, 18.45], [5.16, 7.41, 18.51], [3.07, 7.54, 18.59], [0.48, 10.83, 20.23], [2.57, 10.71, 20.32], [2.55, 7.42, 20.4], [0.69, 7.3, 20.47], [3.27, 12.48, 21.1], [5.12, 12.36, 21.16], [5.15, 9.08, 21.24], [3.05, 8.97, 21.34], [0.51, 12.21, 22.93], [2.58, 12.36, 23.06], [2.53, 9.05, 23.14], [0.67, 9.19, 23.2], [3.25, 10.61, 23.88], [5.11, 10.74, 23.93], [5.15, 7.39, 23.99], [3.06, 7.57, 24.11], [3.16, 7.64, 36.59], [2.64, 5.01, 36.68], [1.61, 6.33, 34.6], [4.19, 6.33, 34.54], [3.16, 7.64, 32.48], [2.64, 5.01, 32.48], [1.54, 6.23, 30.43], [4.11, 6.4, 30.44], [3.12, 7.65, 28.29], [2.65, 4.92, 28.3], [1.76, 6.51, 26.35], [4.37, 6.19, 26.44], [0.06, 5.01, 36.59], [4.71, 2.37, 36.68], [3.67, 3.69, 34.6], [1.09, 3.69, 34.54], [0.06, 5.0, 32.48], [4.71, 2.37, 32.48], [3.73, 3.74, 30.47], [1.16, 3.57, 30.41], [0.09, 5.0, 28.58], [4.46, 2.51, 28.3], [3.33, 3.7, 25.95], [0.81, 3.9, 26.27], [4.19, 12.92, 36.59], [3.68, 10.28, 36.68], [2.64, 11.6, 34.6], [0.06, 11.6, 34.54], [4.19, 12.92, 32.48], [3.68, 10.28, 32.48], [2.67, 11.54, 30.38], [0.07, 11.64, 30.38], [4.3, 12.99, 28.3], [3.69, 10.22, 28.11], [2.71, 10.95, 25.8], [0.2, 11.8, 26.2], [2.13, 2.37, 36.59], [1.61, 12.92, 36.68], [0.58, 1.05, 34.6], [3.16, 1.05, 34.54], [2.13, 2.37, 32.48], [1.61, 12.92, 32.48], [0.53, 1.03, 30.31], [3.12, 1.06, 30.39], [1.95, 2.34, 28.18], [1.76, 12.83, 28.3], [0.54, 1.18, 26.53], [3.1, 0.79, 26.1], [1.1, 10.28, 36.59], [0.58, 7.64, 36.68], [4.71, 8.96, 34.6], [2.13, 8.96, 34.54], [1.09, 10.28, 32.48], [0.58, 7.64, 32.48], [4.72, 9.06, 30.4], [2.16, 8.92, 30.42], [1.15, 10.3, 28.42], [0.56, 7.63, 28.47], [3.24, 8.45, 25.89], [0.71, 9.06, 26.19]], "largest_force_eV_per_A": 0.017}, "notes_on_the_results": {"known_limit": "Against measurements of liquid metals on crystals with a gap, this method's works of separation did worse than predicting no change. They are those of ideal, clean faces, and can be many times the measured ones, above all on diamond, SiC and nitrides. ", "warnings": ["The interface has rearranged, moving an atom of Cu in CuAu by 1.6 Å. The work includes that, and another search could end elsewhere."]}, "run_times": ["structure search with the learned potential PET-MAD and D3 (172 atoms): 424 s on 16 vCPUs (AMD EPYC).", "r²SCAN+rVV10 potentials and edges of a bulk crystal in our DFT code (16 atoms): 9 s on 16 vCPUs (AMD EPYC).", "HSE06 band edges of a bulk crystal in our DFT code (16 atoms): 14 s on 16 vCPUs (AMD EPYC).", "r²SCAN+rVV10 relaxation of a slab in our DFT code, 3 runs (60 to 172 atoms): 88 to 673 s each on 16 vCPUs (AMD EPYC).", "r²SCAN+rVV10 single point of a slab in our DFT code (172 atoms): 331 s on 60 vCPUs (AMD EPYC).", "r²SCAN+rVV10 single point of a slab in our DFT code, 2 runs (60 to 112 atoms): 94 to 116 s each on 16 vCPUs (AMD EPYC)."]}